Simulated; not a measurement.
{"reaction": "Ru(C2H5)Cp(CO) + N2O → RuO(C2H5)Cp(CO) + N2", "what": "Oxidation in the gas: N2O gives its O to the metal.", "abbreviations": {"Cp": "cyclopentadienyl, C5H5"}, "about": "One reaction of two uncharged molecules in the gas. The first is a precursor for atomic layer or chemical vapour deposition, a fragment of one or the product of its earlier exchanges, and the other a co-reactant, etchant, by-product or radical that it may meet. Such reactions run where doses overlap, and are only analogues of those on a surface. The reaction was listed by rule, so the same pair may react faster in another way, and its molecules may never have been made. Each is taken as a monomer, though some, such as BH3 and many of Al's, dimerise. Formulas show which atoms are joined, and no multiple bonds.", "method": {"program": "PySCF 2.15.1, in Gaussian basis sets with density fitting. Elements beyond Kr have scalar-relativistic core potentials, and lighter ones no relativity.", "search": "The learned potential OrbMol-v2 searched each molecule's shapes, conformers and spins. It sought the path from random guesses with the bonds half made, and by drawing the free molecules together, and followed each saddle down on both sides. Isomers of one complex are taken to interconvert freely.", "structures": "The lowest few forms of each molecule and the lowest path's saddles were relaxed in ωB97X-D3(BJ), in def2-TZVP with def2-SVP on C and H. So were that path's intermediates, and the reactants' complex and the deepest one where the potential binds them by over 34 kJ/mol, in one whole spin. That functional also gave the harmonic vibrations (by finite differences), the dipoles, the Mayer bond orders and the Hirshfeld charges, whose free atoms are spherical, spin-restricted Hartree–Fock ones.", "energies": "Single points on those structures in def2-TZVPD, with no counterpoise correction. ωB97M-V is the main method, and each molecule has the spin that is lowest in it. Open shells are unrestricted, and so is a singlet saddle, pair's complex or molecule with a partly filled d shell, where ωB97X-D3(BJ) finds that lower. Those states were tested for stability only in that functional, from which the others start. The d⁰ molecules of Cr, Ru and Os were tested too, unless a doubt says otherwise, but are taken as open shells only where all four functionals prefer that by 8 kJ/mol or more, since exact exchange favours it. Other singlet molecules are restricted and untested. r²SCAN has no exact exchange, and usually puts barriers too low. Spin–orbit coupling is left out, but for the levels of free O, OH and halogen atoms, which are from separate first-order PBE0 runs in our DFT code.", "thermal_terms": "Ideal gases at 1 bar, of rigid rotors with unscaled harmonic vibrations, each in one conformer. The entropy of modes under about 100 cm⁻¹ is damped by Grimme's formula. All the methods share these terms.", "rates": "Transition-state theory from the free reactants over each saddle, with Eckart's tunnelling. That is in series with their meeting, as hard spheres 5 Å across, and with the products' parting, by detailed balance with such a meeting (or for a single product, with its falling apart at kT/h). They're forward rates, in the limit of high pressure, with any complex in a steady state. An error of 10 kJ/mol changes one eightfold at 300 °C. The shared entropies' error can be tenfold too, and isn't in the spread."}, "known_errors": ["Against measurements on small molecules, ωB97M-V missed three of our five marks. Its reaction enthalpies are off by 7 kJ/mol on average (8%) in 27 cases with no transition metal, which passed, and by 20 (24%) in 14 with one, which missed. Its 16 rates of abstraction are off threefold on average, which passed. Its 12 other rates are off twentyfold, and their changes between like cases by 106%, which missed. The worst are its only two of transition metals: Ti(NMe2)4 with NH3 is ten million times too slow, for no known reason, and Fe(CO)4 with H2, which changes spin, 20,000 times too fast. Its 20 activation energies are off by 7 kJ/mol (42%), which missed. In that order CCSD(T), which lacks that Ti case, is off by 6%, 16%, elevenfold, eightfold and 21%. Four more cases have no calculated rate. Nearly all the rates are of silanes and germanes, and none is of Mo, W, Ru, Rh or Ir, nor of an exchange between centres, a silylation, an addition to an oxo or a transfer of O.", "In 47 random cases with a rate, most of them small, a separate search from other random starts gave one over ten times higher in 1 (2%), by 300,000 times, and over ten times lower in 2.", "DFT refines only the potential's lowest saddle for a stage, unless that fails. "], "molecules": {"Ru(C2H5)Cp(CO)": {"spin": "singlet", "charges_e": ["Ru +0.29"], "dipole_D": 2.5, "symmetry_number": 1}, "N2O": {"spin": "singlet", "reacting_bonds": ["N–O 1.18 Å, order 1.74"], "charges_e": ["N +0.22"], "dipole_D": 0.16, "symmetry_number": 1}, "RuO(C2H5)Cp(CO)": {"spin": "triplet", "other_spins_over_it_kJ_mol": {"singlet, as one determinant that mixes spins (⟨S²⟩ is 0.43 in ωB97M-V), so the pure spin's gap can be twice this": {"ωB97M-V": 10.6, "PW6B95-D3(BJ)": 10.4, "PBE0-D3(BJ)": 10.4, "r²SCAN-D4": 7.9}}, "reacting_bonds": ["Ru–O 1.78 Å, order 1.49"], "charges_e": ["Ru +0.46"], "dipole_D": 3.42, "symmetry_number": 1}, "N2": {"spin": "singlet", "dipole_D": 0.0, "symmetry_number": 2}}, "reaction_enthalpy_at_298_K_kJ_mol": {"ωB97M-V": -94.4, "PW6B95-D3(BJ)": -80.3, "PBE0-D3(BJ)": -66.3, "r²SCAN-D4": -94.2, "range": "28.1 kJ/mol, 34% of their mean size", "signs": "agree"}, "of_which_zero_point_kJ_mol": -6.0, "reaction_entropy_at_298_K_J_mol_K": 18.2, "ωB97M-V_reaction_free_energy_at_1_bar_kJ_mol": {"100 °C": -101.0, "200 °C": -102.8, "300 °C": -104.7, "400 °C": -106.7}, "paths": [{"whole_spin": "singlet", "tries": 648, "path": "The lowest found. A lower one may exist.", "stages": [{"saddle_between": "the reactants' complex and the products' complex, by descents on the potential, whose saddle is like this one", "imaginary_mode_cm-1": "915i", "enthalpy_over_the_free_reactants_at_298_K_kJ_mol": {"ωB97M-V": 127.4, "PW6B95-D3(BJ)": 124.4, "PBE0-D3(BJ)": 128.8, "r²SCAN-D4": 86.4, "range": "42.4 kJ/mol, 36% of their mean size", "signs": "agree"}, "of_which_zero_point_kJ_mol": -3.6, "entropy_at_298_K_J_mol_K": -139.4, "parting": ["N–O 1.49 Å, order 0.75"], "forming": ["Ru–O 1.95 Å, order 0.71"], "other_bonds_between_the_two": ["Ru–N 3.08 Å, order 0.15"], "charge_on_the_first_reactants_atoms_e": 0.04, "structure_Å": "Ru 0.00 0.00 0.00; C 0.96 -1.84 0.30; H 1.25 -2.21 -0.70; H 0.28 -2.60 0.71; C 2.20 -1.70 1.17; H 2.82 -2.62 1.15; H 1.95 -1.50 2.22; H 2.85 -0.87 0.83; C -0.33 0.16 2.22; H -0.10 -0.67 2.89; C -1.56 0.33 1.53; H -2.45 -0.30 1.62; C -1.46 1.54 0.74; H -2.24 1.96 0.11; C -0.16 2.06 0.94; H 0.24 2.96 0.46; C 0.55 1.21 1.85; H 1.57 1.36 2.21; C -1.03 -0.84 -1.28; O -1.72 -1.38 -2.03; N 3.32 -0.50 -2.46; N 2.55 -0.29 -1.69; O 1.37 0.51 -1.29"}]}, {"whole_spin": "triplet", "tries": 888, "path": "The lowest found. A lower one may exist.", "stages": [{"saddle_between": "the reactants' complex and an intermediate with both the old and the new bonds, by descents on the potential, whose saddle is like this one", "imaginary_mode_cm-1": "921i", "enthalpy_over_the_free_reactants_at_298_K_kJ_mol": {"ωB97M-V": 168.7, "PW6B95-D3(BJ)": 163.2, "PBE0-D3(BJ)": 157.1, "r²SCAN-D4": 132.3, "range": "36.4 kJ/mol, 23% of their mean size", "signs": "agree"}, "of_which_zero_point_kJ_mol": -4.6, "entropy_at_298_K_J_mol_K": -115.8, "parting": ["N–O 1.24 Å, order 1.34"], "forming": ["Ru–O 2.27 Å, order 0.27"], "charge_on_the_first_reactants_atoms_e": 0.13, "spin_on_them": 1.59, "structure_Å": "Ru 0.00 0.00 0.00; C -0.41 1.17 -1.71; H -1.21 1.90 -1.51; H -0.79 0.47 -2.47; C 0.83 1.89 -2.24; H 0.61 2.40 -3.19; H 1.21 2.65 -1.54; H 1.66 1.18 -2.44; C -1.95 -0.70 0.96; H -2.63 0.00 1.45; C -1.98 -1.08 -0.41; H -2.67 -0.71 -1.16; C -0.93 -2.02 -0.64; H -0.70 -2.51 -1.58; C -0.26 -2.23 0.60; H 0.61 -2.87 0.76; C -0.87 -1.39 1.58; H -0.59 -1.34 2.64; C 0.24 1.64 0.85; O 0.19 2.66 1.38; N 3.24 1.54 0.54; N 3.01 0.51 0.13; O 2.23 -0.38 -0.23"}, {"no_saddle_in_DFT": "The potential has one between an intermediate with both the old and the new bonds and the products' complex. DFT converged no saddle from it.", "electronic_energy_of_the_potentials_saddle_over_the_free_reactants_kJ_mol": {"ωB97M-V": 98.7, "PW6B95-D3(BJ)": 110.8, "PBE0-D3(BJ)": 114.0, "r²SCAN-D4": 87.5, "range": "26.5 kJ/mol, 26% of their mean size", "signs": "agree"}}]}], "rates": {"whole_spin": "singlet", "°C": [100, 200, 300, 400], "log10_rate_constant_cm3_per_molecule_and_s": {"ωB97M-V": [-31.3, -27.5, -25.0, -23.2], "PW6B95-D3(BJ)": [-30.9, -27.2, -24.7, -22.9], "PBE0-D3(BJ)": [-31.5, -27.7, -25.1, -23.3], "r²SCAN-D4": [-25.6, -23.0, -21.2, -20.0], "range": [5.9, 4.7, 3.9, 3.3]}, "ωB97M-V_log10_chance_per_collision": [-21.9, -18.1, -15.6, -13.9], "ωB97M-V_limited_at_300_°C_by": "a saddle", "ωB97M-V_tunnelling_factor_at_the_highest_saddle": [1.8, 1.4, 1.3, 1.2]}, "doubts": ["N2O's saddles are easily missed. In 49 such reactions of carbonyls, half as many tries again raised three rates (6%) by two to six powers of ten, so a far faster path may exist.", "Some of these results are doubtful; see the notes after them."], "notes_on_the_results": {"doubts": ["A stage of the triplet path has no saddle in DFT, and its rate takes that stage to be no bottleneck.", "The rate is the singlet path's, which the products in their lowest spins can reach only by a change of spin. That crossing wasn't calculated, and can make it far slower, unless they can first form in that spin at little cost."]}, "run_times": ["search over shapes, conformers and spins, with the learned potential OrbMol-v2, 4 runs (2 to 21 atoms): 12 to 323 s each on 4 vCPUs (AMD EPYC, Intel Xeon).", "ωB97X-D3(BJ) relaxations and vibrations, and single points in four functionals, in PySCF (20 atoms): 1,433 s on 8 vCPUs (AMD EPYC).", "ωB97X-D3(BJ) relaxations and vibrations, and single points in four functionals, in PySCF, 2 runs (2 to 3 atoms): 9 to 39 s each on 4 vCPUs (AMD EPYC).", "ωB97X-D3(BJ) relaxations and vibrations, and single points in four functionals, in PySCF (21 atoms): 5,090 s on 16 vCPUs (AMD EPYC).", "search for a reaction's path, with the learned potential OrbMol-v2, 6 runs (23 atoms): 1,063 to 2,537 s each on 16 vCPUs (AMD EPYC, Intel Xeon).", "ωB97X-D3(BJ) saddle search and vibrations, and single points in four functionals, in PySCF, 3 runs (23 atoms): 3,367 to 7,098 s each on 16 vCPUs (AMD EPYC, Intel Xeon)."]}